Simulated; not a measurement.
{"formula": "Y3Os2O10", "space_group": "P-1", "property": "magnetic ground state among collinear orders", "method": {"name": "r²SCAN", "program": "dft", "known_error": "On oxides and halides that come out as metals without a U in our tests, it told rightly whether a magnet has a net moment or is an antiferromagnet in 25 of 44, and gave moments to 32 of 38 that have no magnetic order. Its competing phases and elements may have used any of our builds. Put on one zero, their energies agreed within 0.13 meV per atom in nine of ten, but about one magnetic run in fifty ended in another state."}, "notes": ["The moments are spins alone, and a site's is that within a sphere whose radius is about 0.4 of its atom's shortest bond.", "A label such as O5 counts that element's sites, in the structure's order.", "The values with spin–orbit coupling rest on a further run, with no atom moved and the spins started along c. All the others leave it out.", "The polarisation is averaged over about 0.1 eV.", "Without a U, r²SCAN can turn an insulating oxide or halide with moments into a metal.", "r²SCAN can give a metal moments that are too large, or that the real one lacks, and can choose the wrong order."], "caution": "Some of these results are doubtful; see the notes after them.", "values": {"magnetic_order": "ferromagnetic", "kind_of_order_is_decided_in_this_method": false, "net_moment_μB_per_formula_unit": 1.0, "magnetisation_T": 0.066, "site_moments_μB": {"Os": 0.21, "O5": 0.08, "O2": 0.06}, "spin_polarisation_at_fermi_level_percent": 100, "whole_band_gap_of_the_insulating_spin_eV": 0.57, "with_spin_orbit": {"sizes_of_spin_moments_μB": {"Os": 0.2}, "net_spin_moment_μB_per_formula_unit": 0.96}, "without_it_on_the_same_k_points": {"sizes_of_spin_moments_μB": {"Os": 0.21}, "net_spin_moment_μB_per_formula_unit": 1.0}, "list_of_orders": [{"order": "spins opposed in none of the Os–Os pairs at 2.37 Å, none at 5.15 Å and all at 5.47 Å", "energy_meV_per_magnetic_atom": -1.3}, {"order": "parallel spins (0.4 μB on only half of the Os)", "energy_meV_per_magnetic_atom": -0.7}, {"order": "parallel spins (0.3 μB on only half of the Os)", "energy_meV_per_magnetic_atom": -0.3}, {"order": "parallel spins", "energy_meV_per_magnetic_atom": 0}, {"order": "spins opposed in all of the Os–Os pairs at 2.37 Å, none at 5.15 Å and none at 5.47 Å (0.4 μB on Os)", "energy_meV_per_magnetic_atom": 9.9}]}, "structure": {"cell": {"a": 5.268, "b": 5.309, "c": 7.077, "alpha": 71.44, "beta": 72.08, "gamma": 88.68}, "sites": [["Y", "1a", 0, 0, 0], ["Y", "2i", 0.249, 0.7454, 0.4764], ["Os", "2i", 0.3701, 0.3656, 0.1715], ["O", "2i", 0.0554, 0.1114, 0.2855], ["O", "2i", 0.1303, 0.6303, 0.2283], ["O", "2i", 0.3049, 0.3946, 0.9076], ["O", "2i", 0.3577, 0.3105, 0.4603], ["O", "2i", 0.4328, 0.9334, 0.8181]], "relaxed_in": "r²SCAN", "starting_structure": "a guess, made by putting other elements into another crystal's structure, and relaxing or resizing it with learned potentials"}, "ground_state": {"method": "r²SCAN", "program": "dft", "energy_above_hull_meV_per_atom": 36}, "notes_on_the_results": {"notes": ["By their coarse meshes of k-points, the list's energies can be several meV off.", "The crystal's relaxation began in space group C2/m with 15 atoms in the primitive cell, and didn't keep that symmetry.", "The magnetic order is undecided, since the lowest states are too close to rank with confidence. One of them has opposed spins and no net moment, and the values are for another.", "No state is clearly lower than this one, of those found from 28 collinear starts. The list's distances and energies, per Os, are from rougher runs with fewer k-points, on one structure close to the final one. With the full k-points, and relaxed, the order that promised the most (at +9.9 in the rougher runs) lies 1.0 meV per Os below this state. The list leaves out further states, from +8.4 up.", "Parallel spins gain 78 meV per Os by a distortion that changes the crystal's symmetry, to which an opposed order led.", "It is a half-metal, with its gap in the minority spin.", "Spin–orbit coupling takes the ground state's density of states at the Fermi level from 0.08 to 0.11 per eV per atom. The coupling's change in the states at the Fermi level is only rough, above all near a band's edge, since its tetrahedra aren't corrected for the bands' curvature. The states vary steeply with energy near the Fermi level, so their average can be far from the density at that level itself."]}}